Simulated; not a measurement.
{"property": "segregation of a dopant, solute or vacancy to a planar fault", "host": "Nb", "host_structure": "bcc", "fault": "top of the slip by 1/2[1 -1 1] on (1 1 0)", "guest": "Ru on a site of Nb", "series": ["Guests on sites of Nb at the top of the slip by 1/2[1 -1 1] on (1 1 0) in bcc Nb"], "definition": "A segregation energy is that of the cell with the guest at a site, less that with it at the reference, 10.6 Å from the fault's middle. A negative one means that the fault binds the guest. The crystal has slipped by 0.50 of the vector, where its energy is highest, so a negative one lowers the barrier to slip.", "method": "r²SCAN, with plane waves and PAW, in a fixed periodic cell of 108 sites, in which the faults lie 21 Å apart and the guest 9.3 Å from its images. The learned potential PET-MAD, which knows no charge, relaxed 15 starts, with the guest or its neighbours pushed off each site. r²SCAN relaxed every atom, from each ideal site, keeping each start's symmetry, with each atomic plane's centre held sideways. The plane waves faded out smoothly about a cutoff of 450 eV, with Gaussian smearing of 0.2 eV, and energies are taken to zero width. It was relaxed on 4×3×1 k-points, and its energy is on 7×6×2 (generalised). The DFT code's search for lower electronic states ran on each final structure, on the coarser mesh, and included magnetic ones. PBEsol and RPBE repeated the main sites as single points on r²SCAN's structures, at 360 and 360 eV. The structures were scaled by 0.991 for PBEsol and 1.008 for RPBE, which brings the pure host to that functional's own volume. There is no spin–orbit coupling, and no vibration or temperature. Neighbours are listed out to 3.49 Å, or to 1.22 times the nearest one's distance if that is more.", "known_errors": "These segregation energies haven't been checked against measurements. Wider or longer cells, or denser k-meshes, moved the energies of ten substitutional solutes in nonmagnetic elemental metals by 0.005 eV (5%) on average, and at most by 0.02. Larger cells weren't tried in compounds. A search with three times the starts and no symmetry changed one of 13 cases drawn at random, none of them an interstitial, by over 0.01 eV. That was Ni in TiN, by 0.06, which can leave its site in several directions. A metal's expansion is an estimate, corrected by the finer mesh's stress and a guessed stiffness, and can differ by 0.05 Å from its relaxed structure's.", "segregation_energy_on_the_site_nearest_the_fault's_middle_eV": {"r2SCAN": 0.284, "PBEsol": 0.309, "RPBE": 0.263}, "agreement": "The methods agree on the sign. They span 0.046, or 16% of their mean size.", "lowest_site_near_the_fault": {"height_ang": -5.91, "segregation_energy_eV": {"r2SCAN": 0.016, "PBEsol": 0.019, "RPBE": 0.017}}, "sites": [{"height_ang": -1.25, "segregation_energy_eV": {"r2SCAN": 0.284, "PBEsol": 0.309, "RPBE": 0.263}, "r2SCAN": {"without_the_guest": {"neighbours_ang": "4 Nb at 2.861, 2 Nb at 2.868, 2 Nb at 2.882, 2 Nb at 3.304, 2 Nb at 3.310", "bader_charge_e": -0.02}, "neighbours_ang": "2 Nb at 2.663, 2 Nb at 2.723, 2 Nb at 2.862, 1 Nb at 2.873, 1 Nb at 2.884, 2 Nb at 3.236, 1 Nb at 3.327, 1 Nb at 3.336", "move_off_the_site_ang": 0.15, "bader_charge_e": -1.48, "segregation_on_the_coarser_mesh_eV": 0.269}}, {"height_ang": -3.6, "segregation_energy_eV": {"r2SCAN": 0.176, "PBEsol": 0.171, "RPBE": 0.156}, "r2SCAN": {"without_the_guest": {"neighbours_ang": "2 Nb at 2.846, 4 Nb at 2.861, 2 Nb at 2.868, 2 Nb at 3.291, 2 Nb at 3.304, 2 Nb at 3.310", "bader_charge_e": 0.02}, "neighbours_ang": "2 Nb at 2.776, 1 Nb at 2.800, 1 Nb at 2.806, 2 Nb at 2.817, 2 Nb at 2.822, 2 Nb at 3.284, 2 Nb at 3.308, 2 Nb at 3.319", "move_off_the_site_ang": 0.02, "bader_charge_e": -1.45, "segregation_on_the_coarser_mesh_eV": 0.174}}, {"height_ang": -5.91, "segregation_energy_eV": {"r2SCAN": 0.016, "PBEsol": 0.019, "RPBE": 0.017}, "r2SCAN": {"without_the_guest": {"neighbours_ang": "2 Nb at 2.846, 6 Nb at 2.862, 2 Nb at 3.291, 4 Nb at 3.305", "bader_charge_e": 0.01}, "neighbours_ang": "2 Nb at 2.792, 4 Nb at 2.800, 2 Nb at 2.813, 2 Nb at 3.294, 2 Nb at 3.306, 2 Nb at 3.312", "move_off_the_site_ang": 0.01, "bader_charge_e": -1.48, "segregation_on_the_coarser_mesh_eV": 0.018}}, {"height_ang": -8.25, "segregation_energy_eV": {"r2SCAN": 0.006}, "r2SCAN": {"without_the_guest": {"neighbours_ang": "8 Nb at 2.862, 6 Nb at 3.305", "bader_charge_e": 0.0}, "neighbours_ang": "2 Nb at 2.796, 6 Nb at 2.804, 4 Nb at 3.307, 2 Nb at 3.314", "move_off_the_site_ang": 0.0, "bader_charge_e": -1.48, "segregation_on_the_coarser_mesh_eV": 0.007}}, {"height_ang": -10.59, "role": "the reference", "stands_at_eV": 0.0, "r2SCAN": {"without_the_guest": {"neighbours_ang": "8 Nb at 2.861, 6 Nb at 3.304", "bader_charge_e": 0.0}, "neighbours_ang": "4 Nb at 2.797, 4 Nb at 2.805, 4 Nb at 3.307, 2 Nb at 3.313", "move_off_the_site_ang": 0.0, "bader_charge_e": -1.48}}], "change_in_the_fault's_energy_for_each_percent_of_those_sites_mJ_per_m2": {"about": "It's an estimate for dilute guests spread at random, with no segregation. One part sums the energies on the 6 atomic planes of Nb nearest the fault, and is uncertain by about 0.7, from the reference alone. The other is from the fault's own stress, as each per cent changes the lattice by −0.104%, taken as alike along all axes.", "r2SCAN": 17.8, "its_parts": {"from_the_sites": 19.8, "from_the_lattice": -2.0}}, "relaxation_volume_at_the_reference_from_the_cell's_pressure_r2SCAN_ang3": -5.7, "clean_fault_r2SCAN": {"energy_mJ_per_m2": 670, "expansion_along_the_normal_ang": 0.15, "volume_for_each_site_ang3": 18.16}, "perfect_crystal_r2SCAN": {"space_group": "Im-3m (229)", "unstrained_cell_to_which_the_indices_refer": {"a_ang": 3.304, "b_ang": 3.304, "c_ang": 3.304, "alpha": 90.0, "beta": 90.0, "gamma": 90.0}, "bulk_modulus_at_fixed_shape_and_sites_GPa": 174}, "structures_r2SCAN": {"about": "The atoms are those nearest the guest, in Å from it, with z along the fault's normal.", "cell_ang": [[7.629, -5.395, 0.0], [1.907, 10.79, 0.0], [-1.431, 0.0, 21.181]], "at_a_height_of_-1.25_ang": ["Ru 0.000 0.000 0.000", "Nb -0.900 2.500 0.148", "Nb 0.893 -2.506 0.152", "Nb 0.958 1.319 -2.179", "Nb -0.965 -1.328 -2.175", "Nb 2.857 0.018 0.108", "Nb -2.862 -0.036 0.108", "Nb -1.356 -0.019 2.533", "Nb 1.363 -0.005 2.541", "Nb -1.927 1.346 -2.223", "Nb 1.927 -1.360 -2.217", "Nb 1.924 2.709 0.179", "Nb -1.934 -2.713 0.180", "Nb 0.451 2.752 2.665", "Nb -0.463 -2.783 2.667", "Nb 2.376 -2.735 2.606", "Nb -2.382 2.735 2.606", "Nb 0.000 -0.007 -4.529", "Nb 0.010 4.023 -2.173", "Nb -0.025 -4.028 -2.166", "Nb 3.832 1.341 -2.162", "Nb -3.844 -1.350 -2.159", "Nb -3.816 2.686 0.138", "Nb -4.244 -0.007 2.632", "Nb 3.322 2.682 2.681", "Nb -3.338 -2.676 2.679", "Nb -0.488 1.343 4.949", "Nb 0.478 -1.356 4.950"], "at_the_reference": ["Ru 0.000 0.000 0.000", "Nb 0.935 1.323 -2.281", "Nb -0.935 -1.323 2.281", "Nb 0.937 1.321 2.281", "Nb -0.937 -1.321 -2.281", "Nb -0.936 2.644 0.001", "Nb 2.805 -0.001 0.000", "Nb 0.936 -2.644 -0.001", "Nb -2.805 0.001 0.000", "Nb -1.913 1.353 2.332", "Nb 1.913 -1.353 -2.332", "Nb -1.914 1.352 -2.333", "Nb 1.914 -1.352 2.333", "Nb 1.913 2.705 0.001", "Nb -1.913 -2.705 -0.001", "Nb 0.000 0.001 -4.661", "Nb 0.000 -0.001 4.661", "Nb -0.003 4.042 2.321", "Nb -0.002 4.042 -2.321", "Nb 0.002 -4.042 2.321", "Nb 0.003 -4.042 -2.321", "Nb 3.813 1.346 2.321", "Nb -3.813 -1.346 -2.321", "Nb 3.814 1.346 -2.320", "Nb -3.814 -1.346 2.320", "Nb 3.815 -2.697 0.000"]}, "run_times": ["r²SCAN relaxation of the perfect crystal, in the DFT code (1 atoms): 10 s on 8 vCPUs (AMD EPYC).", "r²SCAN single points of the perfect crystal, in the DFT code (9 atoms): 92 s on 8 vCPUs (AMD EPYC).", "r²SCAN relaxations and single points along a slip, in the DFT code (9 atoms): 544 s on 16 vCPUs (AMD EPYC).", "a search of a guest's sites and forms on the learned potential PET-MAD (108 atoms): 37 s on 16 vCPUs (AMD EPYC).", "r²SCAN runs of the wide cell without a guest, in the DFT code, 2 runs (108 atoms): 439 to 632 s each on 16 vCPUs (AMD EPYC, Intel Xeon).", "r²SCAN relaxation and single point of a guest at one site, in the DFT code, 5 runs (108 atoms): 1,655 to 6,179 s each on 16 vCPUs (AMD EPYC, Intel Xeon, Intel Xeon 6975P-C).", "PBEsol search for the perfect crystal's volume, in the DFT code (1 atoms): 4 s on 8 vCPUs (AMD EPYC).", "PBEsol single points on r²SCAN's structures, in the DFT code, 4 runs (108 atoms): 578 to 723 s each on 16 vCPUs (AMD EPYC 9755, Intel Xeon).", "RPBE search for the perfect crystal's volume, in the DFT code (1 atoms): 4 s on 8 vCPUs (AMD EPYC).", "RPBE single points on r²SCAN's structures, in the DFT code, 4 runs (108 atoms): 827 to 1,502 s each on 16 vCPUs (AMD EPYC 9755, Intel Xeon)."]}